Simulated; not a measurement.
{"material": "amorphous Si₅₂La₃₅Y₁₃ oxynitride with 6% N", "family": "silicate, aluminate and oxynitride glasses", "design": {"Al": 0, "Mg": 0, "Sr": 0, "La": 35, "Y": 13, "Sc": 0, "Ta": 0, "Ti": 0, "nitrogen": 6}, "nominal_atomic_percent": {"Si": 19.2, "La": 12.92, "Y": 4.8, "O": 59.3, "N": 3.79}, "method": "One small cell of this glass, which a learned potential quenched from the melt. r²SCAN in the DFT code relaxed the atoms without spin, in a cell whose volume the potential had set, and HSE06 was run on the result. A gap lies between a cell's highest filled and lowest empty levels at Γ, so tail and defect states count. The formation energy is from the elements' crystals and O₂ and N₂ molecules, with no correction. The quench is many orders of magnitude faster than any real melt's, and the glass has no hydrogen or pores, so a deposited film may be denser or lighter. This composition may crystallise, unmix or lose nitrogen when it is really melted.", "check_against_measurements": "None of these values has been checked against measurements.", "atoms_in_the_cell": {"La": 10, "N": 3, "O": 47, "Si": 16, "Y": 3}, "shows_crystalline_order": false, "formation_energy_ev_per_atom": -3.21, "r2scan_gap_ev": 3.673, "hse06_gap_ev": 4.82, "relaxation": {"converged": true, "steps": 7, "energy_change_ev": -0.12, "largest_force_left_ev_per_angstrom": 0.05}, "structure_from_the_learned_potential": {"cubic_cell_side_angstrom": 10.413, "positions_angstrom": {"La": [[2.508, 5.355, 2.756], [5.255, 9.53, 6.962], [4.686, 5.814, 8.363], [1.311, 9.215, 1.797], [7.524, 9.44, 3.934], [6.615, 2.9, 1.87], [1.671, 1.172, 7.583], [10.16, 2.319, 0.927], [7.682, 2.539, 5.959], [8.157, 6.743, 0.721]], "N": [[0.659, 4.256, 4.09], [1.078, 3.663, 6.989], [8.702, 4.125, 7.711]], "O": [[9.238, 7.66, 4.942], [2.623, 9.314, 7.514], [2.117, 7.122, 8.781], [8.073, 1.118, 0.957], [6.539, 7.699, 5.393], [6.605, 5.435, 1.891], [4.274, 2.887, 10.063], [1.706, 2.245, 9.6], [2.72, 9.407, 10.252], [10.114, 10.174, 0.24], [7.558, 8.97, 0.25], [0.895, 9.74, 4.548], [2.747, 4.856, 9.663], [8.428, 4.568, 4.964], [6.88, 5.585, 9.116], [3.653, 1.42, 3.857], [6.343, 2.972, 8.486], [3.622, 9.589, 2.421], [5.532, 0.564, 9.691], [6.327, 7.935, 2.292], [10.33, 6.193, 6.911], [1.228, 6.613, 0.855], [4.419, 3.705, 2.745], [4.177, 1.487, 7.679], [5.143, 9.851, 4.713], [4.221, 6.624, 1.382], [3.081, 3.658, 5.035], [9.397, 8.321, 2.424], [5.817, 0.477, 2.442], [4.564, 8.143, 8.999], [4.114, 7.229, 6.37], [1.983, 3.562, 1.308], [7.5, 10.396, 6.434], [1.125, 7.229, 3.768], [8.826, 3.311, 2.701], [9.079, 0.935, 4.477], [1.106, 1.806, 5.229], [5.918, 5.415, 6.344], [4.858, 6.26, 3.896], [10.162, 9.757, 7.12], [8.116, 3.736, 0.051], [8.359, 0.293, 8.816], [9.367, 5.858, 2.855], [0.626, 1.025, 2.635], [8.043, 8.203, 7.767], [0.228, 5.176, 9.272], [5.784, 2.713, 4.73]], "Si": [[4.273, 2.91, 4.146], [2.951, 8.552, 8.927], [9.931, 7.253, 3.528], [5.3, 6.638, 5.431], [1.417, 3.469, 5.346], [8.572, 9.714, 7.522], [1.52, 5.989, 9.834], [4.506, 0.123, 3.391], [9.451, 4.416, 3.715], [7.585, 4.076, 8.98], [0.273, 0.782, 4.207], [5.49, 6.524, 2.367], [5.087, 1.912, 8.956], [2.69, 3.303, 10.313], [8.497, 10.284, 10.41], [10.344, 4.708, 7.651]], "Y": [[5.175, 9.317, 0.705], [8.11, 6.346, 6.493], [0.892, 8.138, 6.056]]}}, "structure_relaxed_by_dft": {"cubic_cell_side_angstrom": 10.413, "positions_angstrom": {"La": [[2.499, 5.34, 2.76], [5.307, 9.517, 6.977], [4.648, 5.772, 8.288], [1.337, 9.222, 1.816], [7.539, 9.473, 3.933], [6.597, 2.911, 1.822], [1.659, 1.153, 7.591], [10.18, 2.314, 0.991], [7.689, 2.584, 5.951], [8.145, 6.752, 0.768]], "N": [[0.639, 4.198, 4.049], [1.022, 3.654, 6.966], [8.67, 4.177, 7.709]], "O": [[9.238, 7.684, 4.929], [2.621, 9.302, 7.54], [2.13, 7.114, 8.8], [8.082, 1.141, 0.93], [6.537, 7.695, 5.361], [6.552, 5.423, 1.862], [4.256, 2.861, 10.083], [1.678, 2.252, 9.583], [2.787, 9.365, 10.277], [10.137, 10.181, 0.267], [7.576, 8.986, 0.243], [0.939, 9.718, 4.562], [2.742, 4.837, 9.642], [8.441, 4.602, 4.971], [6.81, 5.585, 9.119], [3.638, 1.416, 3.866], [6.333, 2.979, 8.519], [3.657, 9.578, 2.446], [5.548, 0.568, 9.697], [6.341, 7.913, 2.28], [10.33, 6.204, 6.883], [1.238, 6.564, 0.862], [4.432, 3.694, 2.767], [4.178, 1.496, 7.69], [5.155, 9.873, 4.732], [4.185, 6.672, 1.394], [3.06, 3.674, 5.029], [9.423, 8.338, 2.42], [5.824, 0.494, 2.467], [4.585, 8.12, 8.957], [4.104, 7.2, 6.325], [1.997, 3.547, 1.307], [7.507, 0.004, 6.43], [1.124, 7.214, 3.751], [8.771, 3.311, 2.716], [9.132, 0.938, 4.505], [1.166, 1.776, 5.244], [5.923, 5.413, 6.316], [4.843, 6.257, 3.879], [10.153, 9.731, 7.115], [8.133, 3.786, 0.044], [8.413, 0.297, 8.814], [9.352, 5.871, 2.86], [0.667, 0.999, 2.665], [7.981, 8.227, 7.75], [0.226, 5.198, 9.237], [5.746, 2.699, 4.783]], "Si": [[4.255, 2.901, 4.161], [2.976, 8.531, 8.935], [9.936, 7.265, 3.523], [5.309, 6.63, 5.399], [1.397, 3.446, 5.331], [8.567, 9.715, 7.517], [1.521, 5.971, 9.83], [4.514, 0.136, 3.41], [9.43, 4.419, 3.705], [7.564, 4.11, 8.989], [0.317, 0.761, 4.234], [5.463, 6.528, 2.351], [5.081, 1.914, 8.968], [2.677, 3.296, 10.298], [8.522, 10.295, 10.413], [10.323, 4.73, 7.635]], "Y": [[5.158, 9.321, 0.723], [8.101, 6.368, 6.486], [0.907, 8.141, 6.069]]}}, "run_times": ["a learned potential's quench at 7 K/ps in LAMMPS, 4 melts to a run, 4 runs (398 to 401 atoms): 3,393 to 3,418 s each on 4 vCPUs (AMD EPYC).", "a learned potential's quench of 6 small cells in LAMMPS (81 atoms): 161 s on 4 vCPUs (Intel Xeon).", "r²SCAN relaxation, 6 runs (76 to 84 atoms): 32 to 103 s each on 16 vCPUs (AMD EPYC, Intel Xeon).", "r²SCAN single point, 6 runs (76 to 84 atoms): 6 to 20 s each on 16 vCPUs (AMD EPYC, Intel Xeon).", "HSE06 single point, 6 runs (76 to 84 atoms): 15 to 30 s each on 16 vCPUs (AMD EPYC, Intel Xeon)."]}